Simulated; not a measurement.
{"material": "P4₂/mnm TiO₂(101) on P6₃/mmc LiO(0001)", "family": "junctions of semiconductors and insulators", "design": {"substrate": "LiO", "film": "TiO2", "fit": 1}, "method": "One abrupt interface between two stoichiometric slabs in vacuum, at 0 K, with the film strained to the substrate. Indices are on the axes of each space group's standard setting. Each crystal was relaxed beforehand in r²SCAN+rVV10 in VASP. The learned potential PET-MAD ranked its faces and endings, and with D3 chose the arrangement, and but for magnetic metals and some other magnets set the film's thinning and inner displacements and each slab's far face, which DFT holds as they are. r²SCAN+rVV10 in our DFT code (PAW, 480 eV, dipole correction) relaxed up to 6 Å on each side of the interface, and the same atoms of each slab alone, for up to three pairs of endings. The values are those of the pair with the highest work of separation less the cost of its two cuts, which is the potential's less what the bare slabs gain in DFT. Band edges are those of the unstrained bulk crystals in HSE06, plus any spin–orbit shift from r²SCAN in VASP, lined up by the atoms' potentials in each slab's middle, and followed to the interface along any field there.", "check_against_measurements": {"summary": "The valence offsets were compared with published measurements on 103 pairs, whatever face was measured, and the conduction offsets on 40, many of them derived from measured gaps. They were 0.91 and 0.93 eV off (root mean square). Half of the valence offsets were within 0.38 eV, but 19 missed by over 1 eV, and the worst by 3.9 eV. Sorted afterwards, those with a face that is said to be made neutral by a partly filled plane, or with a warning of a field, did no better than predicting no change, and those with a gap of over 6 eV were about 1.2 eV off. The work and the dipole are unchecked. About a fifth of the library was added after this comparison: most of its magnets, ordered alloys and semimetals, every crystal of over 24 atoms, and those with Pr, Nd or a noble gas.", "properties": {"valence offset": {"bar": "missed, with a mean error in a change of 0.92 eV, against a bar of 0.35 and 1.76 for predicting no change", "least_change_taken_as_resolved": "0.95 eV"}, "conduction offset": {"bar": "missed, with a mean error in a change of 0.70 eV, against a bar of 0.35 and 1.42 for predicting no change", "least_change_taken_as_resolved": "0.95 eV"}}}, "warnings": ["Nothing tests how far the two crystals would react in time, or whether this interface could be grown. Other faces, endings or oxygen contents can give very different values."], "caution": "Some of these results are doubtful; see the notes after them.", "substrate": {"formula": "LiO", "space_group": "P6_3/mmc", "lattice_lengths_A": [3.1, 3.1, 7.562], "face": "(0001)", "cells_in_the_ending": 2, "outer_planes_before_relaxing": "Li, O₂ at 1.1 Å, Li₂ at 1.9 Å, O₂ at 2.7 Å", "on_the_relaxed_bare_face": "each element's outermost atom lies at a depth of 0.0 Å for Li and 0.6 Å for O", "hse06_gap_eV": 4.36, "r2scan_rvv10_gap_without_spin_orbit_coupling_eV": 2.72, "spin_orbit_coupling_included": false, "bare_ionisation_energy_eV": 4.11, "bare_electron_affinity_eV": -0.25}, "film": {"formula": "TiO2", "space_group": "P4_2/mnm", "lattice_lengths_A": [4.587, 4.587, 2.957], "face": "(101)", "cells_in_the_ending": 1, "outer_planes_before_relaxing": "O₂, Ti₂ at 0.8 Å, O₂ at 1.5 Å, O₂ at 2.5 Å", "on_the_relaxed_bare_face": "each element's outermost atom lies at a depth of 0.0 Å for O and 0.8 Å for Ti", "note": "The lattice lengths are the unstrained crystal's, and the bare levels the strained film's.", "hse06_gap_eV": 3.37, "r2scan_rvv10_gap_without_spin_orbit_coupling_eV": 2.21, "spin_orbit_coupling_included": false, "bare_ionisation_energy_eV": 7.47, "bare_electron_affinity_eV": 4.1}, "fit": "2 cells of TiO₂(101) on 6 of LiO(0001), with [10-1] along [01-10], in 49.9 Å² and 216 atoms; the film is strained by +1.4% and −1.6% in the plane and +0.1% along its normal", "values": {"valence_offset_eV": -1.83, "conduction_offset_eV": -2.82, "work_of_separation_J_per_m2": 0.52, "shortest_distance_across_A": 1.85, "interface_dipole_eV": 1.53, "alignment": "staggered (type II), with the lower conduction edge in TiO₂ and the higher valence edge in LiO"}, "standard_errors": {}, "definitions": {"valence_offset_eV": "The film's valence edge less the substrate's.", "conduction_offset_eV": "The film's conduction edge less the substrate's.", "work_of_separation_J_per_m2": "The energy to part the interface into two relaxed slabs, with the film still strained.", "shortest_distance_across_A": "The shortest distance between an atom of the substrate and one of the film.", "interface_dipole_eV": "How far joining raises the film's levels against the substrate's, from where a common vacuum level puts them."}, "search": ["the learned potential PET-MAD, with D3's dispersion, relaxed 32 placings, and has a work of separation of 0.88 J/m² for this one", "LiO(0001) is made neutral by a partly filled outer plane, and ends, before relaxing and in 2 cells of its face, in Li, O₂ at 1.1 Å, Li₂ at 1.9 Å, O₂ at 2.7 Å", "TiO₂ ends, before relaxing and in one cell of its face, in O₂, Ti₂ at 0.8 Å, O₂ at 1.5 Å, O₂ at 2.5 Å"], "other_endings": [], "bonding": "shortest distance across 1.85 Å (O–Li, the film's atom first); contacts within 1.17 times their covalent radii and 0.7 Å of both atoms' shortest: O–Li 6.0 per nm² at 1.85–2.19 Å", "structure": {"cell_A": [[-4.651, -2.685, 0.0], [4.651, -8.055, 0.0], [0.0, 0.0, 51.84]], "symbols": "Li O O Li Li O O Li Li O O Li Li O O Li Li O O Li Li O O Li Li O O Li Li O O Li Li O O Li Li O O Li Li O O Li Li O O Li Li O O Li Li O O Li Li O O Li Li O O Li Li O O Li Li O O Li Li O O Li Li O O Li Li O O Li Li O O Li Li O O Li Li O O Li Li O O Li Li O O Li Li O O Li Li O O Li Li O O Li Li O O Li O O Ti Ti O O O O Ti Ti O O O O Ti Ti O O O O Ti Ti O O O O Ti Ti O O O O Ti Ti O O O O Ti Ti O O O O Ti Ti O O O O Ti Ti O O O O Ti Ti O O O O Ti Ti O O O O Ti Ti O O O O Ti Ti O O O O Ti Ti O O O O Ti Ti O O O O Ti Ti O O", "substrate_atoms": 120, "positions_from_the_learned_potential_A": [[3.07, -5.39, 6.6], [0.07, -3.54, 7.33], [-1.59, -6.29, 7.18], [1.47, -4.53, 8.09], [0.09, -7.1, 7.87], [0.02, -3.57, 8.86], [-1.58, -6.28, 8.71], [-1.54, -8.05, 9.88], [-0.01, -5.38, 9.89], [1.55, -4.48, 11.0], [-0.0, -7.16, 11.0], [-0.0, -3.58, 11.77], [-1.55, -6.27, 11.77], [1.55, -4.48, 12.54], [-0.0, -7.16, 12.54], [-1.55, -8.06, 13.66], [-0.0, -5.37, 13.66], [-0.0, -3.58, 14.78], [-1.55, -6.27, 14.78], [1.55, -4.48, 15.55], [-0.0, -7.16, 15.55], [-0.0, -3.58, 16.32], [-1.55, -6.27, 16.32], [-1.55, -8.06, 17.44], [-0.0, -5.37, 17.44], [1.55, -4.48, 18.56], [-0.0, -7.16, 18.56], [-0.0, -3.58, 19.33], [-1.55, -6.27, 19.33], [1.55, -4.48, 20.08], [0.0, -7.16, 20.07], [3.08, -5.38, 21.26], [0.01, -5.37, 21.29], [-0.02, -3.58, 22.43], [-1.52, -6.26, 22.22], [1.62, -4.43, 23.37], [-0.06, -7.22, 23.08], [-0.1, -3.58, 23.95], [-1.49, -6.23, 23.73], [-0.06, -5.41, 24.62], [1.52, -2.71, 6.6], [-1.48, -0.86, 7.33], [-3.14, -3.61, 7.18], [-0.08, -1.84, 8.09], [-1.46, -4.42, 7.87], [-1.53, -0.89, 8.86], [-3.13, -3.59, 8.71], [-3.09, -5.37, 9.88], [-1.56, -2.69, 9.89], [-0.0, -1.79, 11.0], [-1.55, -4.48, 11.0], [-1.55, -0.9, 11.77], [-3.1, -3.58, 11.77], [-0.0, -1.79, 12.54], [-1.55, -4.48, 12.54], [-3.1, -5.37, 13.66], [-1.55, -2.69, 13.66], [-1.55, -0.9, 14.78], [-3.1, -3.58, 14.78], [-0.0, -1.79, 15.55], [-1.55, -4.48, 15.55], [-1.55, -0.9, 16.32], [-3.1, -3.58, 16.32], [-3.1, -5.37, 17.44], [-1.55, -2.69, 17.44], [-0.0, -1.79, 18.56], [-1.55, -4.48, 18.56], [-1.55, -0.9, 19.33], [-3.1, -3.58, 19.33], [-0.0, -1.79, 20.08], [-1.55, -4.47, 20.08], [1.54, -2.71, 21.28], [-1.53, -2.69, 21.25], [-1.58, -0.92, 22.22], [-3.09, -3.58, 22.27], [0.09, -1.74, 23.28], [-1.63, -4.49, 23.13], [3.04, -8.97, 23.71], [-3.05, -3.49, 23.79], [-1.69, -2.51, 24.65], [-0.03, -0.02, 6.6], [1.62, -6.23, 7.33], [-0.04, -8.98, 7.18], [3.02, -7.21, 8.09], [1.64, -9.79, 7.87], [1.57, -6.26, 8.86], [-0.03, -8.96, 8.71], [-4.64, -2.68, 9.88], [1.54, -8.06, 9.89], [3.1, -7.16, 11.0], [1.55, -9.85, 11.0], [1.55, -6.27, 11.77], [-0.0, -8.95, 11.77], [3.1, -7.16, 12.54], [1.55, -9.85, 12.54], [0.0, 0.0, 13.66], [1.55, -8.06, 13.66], [1.55, -6.27, 14.78], [-0.0, -8.95, 14.78], [3.1, -7.16, 15.55], [1.55, -9.85, 15.55], [1.55, -6.27, 16.32], [-0.0, -8.95, 16.32], [0.0, 0.0, 17.44], [1.55, -8.06, 17.44], [3.1, -7.16, 18.56], [1.55, -9.85, 18.56], [1.55, -6.27, 19.33], [-0.0, -8.95, 19.33], [3.09, -7.16, 20.07], [-3.1, -1.79, 20.07], [4.59, -8.07, 21.23], [1.56, -8.03, 21.24], [1.53, -6.29, 22.43], [0.01, -8.94, 22.18], [3.14, -7.11, 23.32], [1.48, -9.88, 22.93], [1.47, -6.35, 23.95], [0.05, -8.96, 23.69], [1.49, -8.36, 24.61], [0.26, -7.84, 45.24], [2.37, -6.13, 45.24], [-1.38, -7.46, 44.44], [1.89, -7.75, 44.44], [3.86, -7.89, 43.82], [-2.84, -1.65, 43.81], [1.64, -7.09, 42.76], [-0.94, -8.0, 42.76], [-0.06, -6.32, 42.09], [3.53, -7.17, 42.09], [0.6, -9.78, 41.31], [3.19, -8.9, 41.31], [3.04, -6.32, 40.32], [0.43, -7.17, 40.33], [1.32, -5.64, 39.57], [0.16, -9.0, 39.57], [1.95, -9.01, 38.81], [4.53, -8.12, 38.81], [-0.26, -8.21, 37.84], [1.8, -6.4, 37.84], [2.69, -4.85, 37.08], [1.53, -8.21, 37.08], [3.31, -8.22, 36.32], [1.25, -10.02, 36.32], [1.1, -7.42, 35.35], [3.17, -5.61, 35.35], [-0.6, -6.75, 34.59], [2.89, -7.42, 34.59], [0.03, -10.11, 33.83], [2.61, -9.23, 33.83], [2.47, -6.63, 32.86], [-0.12, -7.51, 32.86], [0.77, -5.96, 32.1], [-0.39, -9.32, 32.1], [1.38, -9.3, 31.3], [-0.65, -0.4, 31.3], [-0.83, -8.54, 30.34], [1.23, -6.73, 30.33], [2.15, -5.25, 29.62], [0.89, -8.47, 29.59], [2.77, -8.58, 28.89], [0.69, -10.31, 28.88], [0.58, -7.75, 27.8], [2.63, -5.95, 27.85], [-1.15, -6.84, 27.24], [2.56, -7.82, 27.28], [4.15, -7.79, 26.41], [2.03, -9.48, 26.27], [-2.06, -3.81, 45.24], [0.05, -2.1, 45.24], [-3.7, -3.43, 44.44], [-0.44, -3.72, 44.44], [1.53, -3.86, 43.82], [-0.52, -5.68, 43.81], [-0.68, -3.07, 42.76], [-3.26, -3.97, 42.76], [-2.39, -2.3, 42.09], [1.2, -3.14, 42.09], [-1.73, -5.75, 41.31], [0.86, -4.87, 41.31], [0.72, -2.29, 40.32], [-1.9, -3.14, 40.33], [-1.0, -1.61, 39.57], [-2.16, -4.97, 39.57], [-0.38, -4.98, 38.81], [2.21, -4.09, 38.81], [-2.59, -4.18, 37.84], [-0.52, -2.37, 37.84], [0.36, -0.83, 37.08], [-0.8, -4.18, 37.08], [0.99, -4.19, 36.32], [-1.08, -5.99, 36.32], [-1.22, -3.39, 35.35], [0.84, -1.59, 35.35], [-2.92, -2.72, 34.59], [0.57, -3.39, 34.59], [-2.3, -6.09, 33.83], [0.29, -5.2, 33.83], [0.14, -2.6, 32.86], [-2.44, -3.48, 32.86], [-1.56, -1.93, 32.1], [-2.72, -5.29, 32.1], [-0.94, -5.27, 31.31], [1.68, -4.43, 31.31], [-3.16, -4.51, 30.33], [-1.1, -2.7, 30.34], [-0.16, -1.24, 29.6], [-1.44, -4.42, 29.57], [0.46, -4.49, 28.92], [-1.61, -6.29, 28.9], [-1.76, -3.67, 27.82], [0.32, -1.88, 27.79], [-3.5, -2.77, 27.21], [0.26, -3.79, 27.27], [1.85, -3.82, 26.42], [-0.3, -5.45, 26.45]], "relaxed_positions_A": [[3.07, -5.39, 6.6], [0.07, -3.54, 7.33], [-1.59, -6.29, 7.18], [1.47, -4.53, 8.09], [0.09, -7.1, 7.87], [0.02, -3.57, 8.86], [-1.58, -6.28, 8.71], [-1.54, -8.05, 9.88], [-0.01, -5.38, 9.89], [1.55, -4.48, 11.0], [0.0, -7.16, 11.0], [0.0, -3.58, 11.77], [-1.55, -6.27, 11.77], [1.55, -4.48, 12.54], [0.0, -7.16, 12.54], [-1.55, -8.06, 13.66], [0.0, -5.37, 13.66], [0.0, -3.58, 14.78], [-1.55, -6.27, 14.78], [1.55, -4.48, 15.55], [0.0, -7.16, 15.55], [0.0, -3.58, 16.32], [-1.55, -6.27, 16.32], [-1.55, -8.06, 17.44], [0.0, -5.37, 17.44], [1.55, -4.48, 18.56], [0.0, -7.16, 18.56], [0.0, -3.58, 19.33], [-1.55, -6.27, 19.33], [1.55, -4.48, 20.09], [0.0, -7.16, 20.08], [3.08, -5.37, 21.23], [0.0, -5.37, 21.27], [-0.03, -3.58, 22.5], [-1.54, -6.26, 22.27], [1.61, -4.44, 23.35], [-0.07, -7.22, 23.08], [-0.1, -3.59, 24.02], [-1.5, -6.24, 23.77], [-0.05, -5.41, 24.64], [1.52, -2.71, 6.6], [-1.48, -0.86, 7.33], [-3.14, -3.61, 7.18], [-0.08, -1.84, 8.09], [-1.46, -4.42, 7.87], [-1.53, -0.89, 8.86], [-3.13, -3.59, 8.71], [-3.09, -5.37, 9.88], [-1.56, -2.69, 9.89], [0.0, -1.79, 11.0], [-1.55, -4.48, 11.0], [-1.55, -0.9, 11.77], [-3.1, -3.58, 11.77], [0.0, -1.79, 12.54], [-1.55, -4.48, 12.54], [-3.1, -5.37, 13.66], [-1.55, -2.69, 13.66], [-1.55, -0.9, 14.78], [-3.1, -3.58, 14.78], [0.0, -1.79, 15.55], [-1.55, -4.48, 15.55], [-1.55, -0.9, 16.32], [-3.1, -3.58, 16.32], [-3.1, -5.37, 17.44], [-1.55, -2.69, 17.44], [0.0, -1.79, 18.56], [-1.55, -4.48, 18.56], [-1.55, -0.9, 19.33], [-3.1, -3.58, 19.33], [-0.0, -1.79, 20.09], [-1.55, -4.47, 20.09], [1.55, -2.7, 21.25], [-1.53, -2.69, 21.24], [-1.58, -0.92, 22.25], [-3.1, -3.59, 22.32], [0.08, -1.74, 23.28], [-1.64, -4.5, 23.14], [3.04, -8.97, 23.75], [-3.06, -3.51, 23.84], [-1.67, -2.53, 24.66], [-0.03, -0.02, 6.6], [1.62, -6.23, 7.33], [-0.04, -8.98, 7.18], [3.02, -7.21, 8.09], [1.64, -9.79, 7.87], [1.57, -6.26, 8.86], [-0.03, -8.96, 8.71], [-4.64, -2.68, 9.88], [1.54, -8.06, 9.89], [3.1, -7.16, 11.0], [1.55, -9.85, 11.0], [1.55, -6.27, 11.77], [0.0, -8.95, 11.77], [3.1, -7.16, 12.54], [1.55, -9.85, 12.54], [0.0, 0.0, 13.66], [1.55, -8.06, 13.66], [1.55, -6.27, 14.78], [0.0, -8.95, 14.78], [3.1, -7.16, 15.55], [1.55, -9.85, 15.55], [1.55, -6.27, 16.32], [0.0, -8.95, 16.32], [0.0, 0.0, 17.44], [1.55, -8.06, 17.44], [3.1, -7.16, 18.56], [1.55, -9.85, 18.56], [1.55, -6.27, 19.33], [0.0, -8.95, 19.33], [3.09, -7.16, 20.08], [-3.1, -1.79, 20.08], [4.59, -8.08, 21.2], [1.56, -8.04, 21.22], [1.53, -6.29, 22.49], [-0.01, -8.94, 22.23], [3.14, -7.12, 23.28], [1.47, -9.89, 22.95], [1.47, -6.36, 24.01], [0.03, -8.96, 23.73], [1.49, -8.32, 24.62], [0.27, -7.84, 45.23], [2.38, -6.13, 45.23], [-1.37, -7.45, 44.43], [1.9, -7.74, 44.43], [3.87, -7.88, 43.81], [-2.84, -1.64, 43.81], [1.65, -7.09, 42.75], [-0.93, -7.99, 42.75], [-0.05, -6.32, 42.09], [3.54, -7.17, 42.09], [0.61, -9.78, 41.3], [3.2, -8.89, 41.31], [3.05, -6.32, 40.32], [0.44, -7.17, 40.32], [1.33, -5.64, 39.56], [0.17, -8.99, 39.56], [1.95, -9.0, 38.8], [4.54, -8.12, 38.8], [-0.25, -8.2, 37.83], [1.81, -6.4, 37.83], [2.7, -4.85, 37.07], [1.53, -8.2, 37.07], [3.32, -8.21, 36.32], [1.26, -10.01, 36.32], [1.11, -7.41, 35.34], [3.18, -5.61, 35.34], [-0.59, -6.74, 34.58], [2.9, -7.42, 34.59], [0.03, -10.11, 33.83], [2.62, -9.22, 33.83], [2.48, -6.62, 32.85], [-0.11, -7.5, 32.85], [0.78, -5.96, 32.09], [-0.39, -9.31, 32.1], [1.4, -9.29, 31.32], [-0.63, -0.39, 31.32], [-0.82, -8.53, 30.35], [1.24, -6.71, 30.33], [2.16, -5.23, 29.61], [0.91, -8.47, 29.59], [2.8, -8.54, 28.9], [0.73, -10.31, 28.9], [0.58, -7.77, 27.82], [2.62, -5.94, 27.87], [-1.13, -6.86, 27.22], [2.56, -7.8, 27.27], [4.17, -7.77, 26.44], [2.05, -9.46, 26.31], [-2.05, -3.81, 45.23], [0.06, -2.1, 45.23], [-3.7, -3.43, 44.43], [-0.43, -3.71, 44.43], [1.54, -3.86, 43.81], [-0.51, -5.67, 43.81], [-0.67, -3.06, 42.75], [-3.25, -3.96, 42.75], [-2.38, -2.29, 42.09], [1.21, -3.14, 42.09], [-1.72, -5.75, 41.3], [0.87, -4.87, 41.31], [0.72, -2.29, 40.32], [-1.89, -3.14, 40.32], [-0.99, -1.61, 39.56], [-2.16, -4.96, 39.56], [-0.37, -4.97, 38.8], [2.22, -4.09, 38.8], [-2.58, -4.17, 37.83], [-0.52, -2.37, 37.83], [0.37, -0.82, 37.07], [-0.79, -4.18, 37.07], [0.99, -4.18, 36.32], [-1.07, -5.98, 36.32], [-1.21, -3.38, 35.34], [0.85, -1.58, 35.34], [-2.91, -2.72, 34.58], [0.57, -3.39, 34.59], [-2.29, -6.08, 33.83], [0.3, -5.2, 33.83], [0.15, -2.6, 32.85], [-2.44, -3.48, 32.85], [-1.55, -1.93, 32.09], [-2.71, -5.28, 32.1], [-0.93, -5.26, 31.33], [1.69, -4.42, 31.33], [-3.14, -4.51, 30.34], [-1.09, -2.69, 30.35], [-0.15, -1.22, 29.6], [-1.41, -4.42, 29.56], [0.48, -4.45, 28.91], [-1.56, -6.29, 28.9], [-1.76, -3.68, 27.84], [0.31, -1.87, 27.82], [-3.48, -2.77, 27.2], [0.26, -3.76, 27.24], [1.86, -3.8, 26.46], [-0.28, -5.45, 26.47]], "largest_force_eV_per_A": 0.033}, "notes_on_the_results": {"warnings": ["LiO's bare levels, and so the dipole, are those of its partly filled plane, and may be far from a real surface's. So may the line-up, where the crystals hardly bond."]}, "run_times": ["structure search with the learned potential PET-MAD and D3 (216 atoms): 259 s on 16 vCPUs (Intel Xeon).", "r²SCAN+rVV10 potentials and edges of a bulk crystal in our DFT code, 2 runs (6 to 8 atoms): 4 s each on 16 vCPUs (AMD EPYC).", "HSE06 band edges of a bulk crystal in our DFT code, 2 runs (6 to 8 atoms): 3 to 6 s each on 16 vCPUs (AMD EPYC).", "r²SCAN+rVV10 relaxation of a slab in our DFT code, 3 runs (96 to 216 atoms): 105 to 867 s each on 16 vCPUs (Intel Xeon).", "r²SCAN+rVV10 single point of a slab in our DFT code, 3 runs (96 to 216 atoms): 31 to 208 s each on 16 vCPUs (Intel Xeon)."]}